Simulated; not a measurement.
{"film": "amorphous In–Zn oxide (In:Zn = 2:1)", "defect": "one F in place of an O", "series": "F atoms in place of O in amorphous In–Zn oxide (In:Zn = 2:1), from site to site", "method": "Plane-wave PAW DFT in our DFT code, at the one k-point (¼, ¼, ¼) and at the film's own fixed lattice. r²SCAN found the structures, with the middle of a smooth cutoff at 330 eV in the searches and then at 540 eV. HSE06, DD-PBE0 and HISS are single points at those structures, at 510 eV. DD-PBE0 has 1/ε∞ = 0.246 of exact exchange, by the film's calculated ε∞, and HISS is a double range-separated hybrid. An even number of electrons was relaxed without spin, and then tested for a lower magnetic state in r²SCAN, but not in the hybrids. \"HSE06, relaxed\" is no single point, but has each structure converged again in HSE06. At each charge DFT relaxed starting structures about the site. Where a first round of those gave a form of the wanted sort, with an even number of electrons, a learned potential proposed more. The lowest form of that sort was taken, which needn't be the lowest in the cell. Where hops were searched, it then settled, step by step, into any lower minimum that it reaches with its charge kept, either over less than 0.2 eV or, if that minimum is no hop away, by a way no higher than its lowest hop. The film wasn't annealed about it. At +1 it's the ion F⁻ at the chosen O's site, or within 2.5 Å of it. At −1, r²SCAN searched for a form that traps two further electrons on metals, of which one lies within 4.2 Å of that site or of the ion. Where there is none, or the level (+1/−1) lies over the conduction edge, it's a shallow donor as far as this search shows, and any such trap is at most metastable. Its starts had the ion at or beside its site, so that form and level are for an ion that has had no time to diffuse away. Parting into a neutral vacancy and a distant ion is often lower, and is estimated apart, where both were calculated. That adds the vacancy's formation energy to that of the added ion that is its cell's lowest in r²SCAN, with no interaction or barrier. Charge 0 wasn't searched, since all three traps of one electron that we tested gave it to the band in a larger cell. A hop moves the defect by over 1.5 Å, or changes which anions are bonded to each other. It keeps its charge all the way, and in r²SCAN has a barrier back of at least 0.15 eV. Ways on which the charge leaves for a band weren't aimed at, and don't count. A move of under 2.5 Å counts only if the ion both loses a metal and gains one. Changing places with an O was hardly searched. A hop may only cross the void that it's in, and leaving that can take several times as much, so the lowest doesn't show how mobile it is. Its hops were aimed at places between the film's atoms. Most leave its own site vacant, though an O may move in. Those by way of a second vacancy, which may be far lower, weren't searched. A hop's barrier is r²SCAN's highest saddle over the start, with no zero-point energy or correction for images. Where it has several, those within 0.1 eV of that one were tested too, and some lower ones, as where its prefactor is large. Its rate adds the waiting time over any of them that lengthens the wait by a quarter or more in some method. An untested one may still be the slowest. A rate is along that one way, and counts no time in any minimum but the start. A hop's end may fall further. A single hop may be undone, so these aren't the activation energies of diffusion. Climbing-image nudged elastic bands (NEBs) ran towards the likeliest neighbouring minima. A saddle was sought at each hump, and any that converged was relaxed down both sides, until saddles, or NEBs with no hump, joined the two ends, or a few rounds had run. The lowest hops found are given, with each sort of end in turn. Rates are from harmonic transition-state theory with quantum modes and no thermal expansion, times Skodje and Truhlar's tunnelling factor for a parabolic barrier. A prefactor is one saddle's rate divided by exp(−barrier/kT), so it includes the zero-point energy, which the barrier leaves out. Every method's rate has r²SCAN's prefactor, in which any other mode within 15 cm⁻¹ of zero counts as 15. The modes are the whole cell's, at the lower cutoff. Structures and charges are r²SCAN's. A way that was still unjoined after a few rounds of NEBs was dropped, unless those put it under every joined hop, in which case more were run. In, Ga and Zn count as bonded to O, F or N within 2.65, 2.35 and 2.5 Å, and to Cl within 0.35 more. Two anions are bonded within 2.1 Å, or 2.3 with Cl. A metal's count of O leaves out an added O₂. Its bond to O is broken or made if it passes that length by 0.15 Å on both sides.", "film's_making": "The film is modelled by 8 cubic, periodic and stoichiometric cells of 168 atoms, with no surface and no hydrogen of their own. A learned potential cooled each from a melt, at 30 K/ps from 1,900 to 700 K, at no pressure. Most compositions were cooled more slowly, but those like this one then tend to crystallise. r²SCAN relaxed the cells to zero pressure, though a cube keeps a shear stress of about 1 GPa, and aged them: it put a vacancy (neutral, and +2) or a proton at each O, or a hydride beside each metal atom, relaxed, undid that and relaxed again, and kept any form that was over 0.04 eV lower with no O–O or metal–metal bond. A wider search can still find lower ones. A sputtered or ALD film isn't made so, and its structure may differ.", "known_errors": "At 14 sites of seven such defects in two compositions, r²SCAN's search was repeated with about twice the starts and paths. Two, of F and Cl in an O's place, found lower starts and hadn't ended. Of the others' 14 lowest barriers, eight stayed within 0.05 eV, and six fell, by 3 to 23%, so a lower hop is often missed. Converged again in cells four times as large, in r²SCAN at the lower cutoff, 13 barriers moved by 0.06 eV (root mean square; 4% of their mean), and one of them by about 20%. Another, which moves 26 atoms, didn't converge there. At the same structures, 94 r²SCAN barriers, none of them O₂'s, differed in VASP by 0.05 eV (root mean square; 4% of their mean), and the oxide ion's by 9%. Against the RPA at the same structures, 131 barriers of F, Cl, N₂ and the oxide ion differed by 8% in r²SCAN, 4% in HSE06, 5% in DD-PBE0 and 14% in HISS (root mean squares, over their mean of 1.3 eV). These defects' prefactors weren't tested, and nor was the harmonic approximation.", "lab_check": "We know of no measured barrier or rate that is surely this defect's, so these values are unchecked.", "cell": {"atoms": "In48 Zn24 O96", "side_Å": 12.98, "film's_density_g/cm³": 6.48}, "site": "cell 5, site 141 (In2Zn2), an O that was chosen at random, apart from its cell's others", "charges": [{"charge": "+1", "start": {"it_is": "a fluoride ion", "its_anions": [{"atom": "F", "its_metals_(and_how_many_O_each_has)": "Zn at 2.05 Å (4 O), In at 2.17 Å (5 O), Zn at 2.18 Å (4 O), In at 2.57 Å (5 O)", "Bader_charge_e": -0.8}]}, "search": "36 relaxations at neighbouring places, 32 NEBs and 33 saddles, some of which may be the same", "hops": [{"hop": "F moves to another place", "its_move_Å": 2.14, "its_metals": {"kept": "none", "lost": "In2Zn2", "gained": "InZn"}, "from_its_site_at_the_start_and_the_end_Å": [0.5, 2.6], "an_O_ends_within_1_Å_of_where_it_was": false, "saddles_on_the_way": 2, "film's_change": {"furthest_move": "F by 2.14 Å", "move_over_0.5_Å": "1 F, 4 O, 1 In and 1 Zn", "bonds_broken": "3 In–O and 1 Zn–O", "bonds_made": "2 In–O and 1 Zn–O"}, "saddle": {"its_unstable_mode_moves_most": "O", "its_anions": [{"atom": "F", "its_metals_(and_how_many_O_each_has)": "Zn at 2.10 Å (4 O), In at 2.15 Å (5 O)", "Bader_charge_e": -0.8}], "moving_O's_metals": "In at 2.00 Å (6 O), In at 2.00 Å (5 O)", "atoms_within_3.5_Å_of_the_moving_O_xyz": "O 0.00 0.00 0.00; In -1.84 0.23 -0.74; In 1.85 -0.76 0.16; O -0.66 -0.66 -2.69; O -2.67 0.01 1.32; O 2.59 1.05 1.08; O 1.67 -1.87 -1.69; In -0.41 -2.57 -1.76; F 0.50 0.53 3.06; Zn 2.32 2.18 -0.55; O -2.28 2.35 -0.38; O -2.38 -2.07 -1.07; O 1.94 -1.69 2.15; O -0.41 3.02 1.45; Zn 1.24 2.30 2.23; In 1.38 -0.23 -3.14; O 2.58 0.99 -2.05", "imaginary_wavenumber_cm⁻¹": 108}, "end": {"it_is": "a fluoride ion", "its_anions": [{"atom": "F", "its_metals_(and_how_many_O_each_has)": "Zn at 2.11 Å (4 O), In at 2.16 Å (5 O)", "Bader_charge_e": -0.8}]}, "end_over_the_start_eV": {"r²SCAN": 0.86, "HSE06": 0.84, "DD-PBE0": 0.84, "HISS": 0.87, "HSE06, relaxed": 0.83}, "barrier_eV": {"r²SCAN": 1.03, "HSE06": 1.01, "DD-PBE0": 1.01, "HISS": 1.01, "HSE06, relaxed": 1.0}, "barrier's_range_across_methods": {"eV": 0.03, "percent_of_their_mean": 3}, "zero-point_change_eV": -0.01, "rates": {"100 °C": {"prefactor_THz": 130.0, "log10_of_the_rate_per_second": {"r²SCAN": 0.2, "HSE06": 0.5, "DD-PBE0": 0.5, "HISS": 0.5, "HSE06, relaxed": 0.6}, "range_in_decades": 0.4}, "250 °C": {"prefactor_THz": 150.0, "log10_of_the_rate_per_second": {"r²SCAN": 4.2, "HSE06": 4.5, "DD-PBE0": 4.4, "HISS": 4.5, "HSE06, relaxed": 4.5}, "range_in_decades": 0.3}, "400 °C": {"prefactor_THz": 150.0, "log10_of_the_rate_per_second": {"r²SCAN": 6.5, "HSE06": 6.6, "DD-PBE0": 6.6, "HISS": 6.6, "HSE06, relaxed": 6.7}, "range_in_decades": 0.2}}}], "barriers_of_the_other_hops_that_were_found,_in_r²SCAN_at_the_lower_cutoff_eV": [1.79, 1.81, 2.1, 2.85, 3.04, 3.44, 3.57], "notes": ["While its hops were searched, it settled 0.47 eV under the first search's lowest form, in r²SCAN, and they start from there."]}], "note_on_the_runs": "A run of rough relaxations has up to four, with the time of all and the steps of the longest.", "run_times": ["rough r²SCAN relaxations of a search, in our DFT code, 10 runs (168 atoms): 472 to 1,685 s each on 4 vCPUs (AMD EPYC, AMD EPYC 9755, Intel Xeon).", "rough r²SCAN bands, with their saddles and descents, in our DFT code, 32 runs (168 atoms): 227 to 7,321 s each on 4 vCPUs (AMD EPYC, AMD EPYC 9755, Intel Xeon).", "r²SCAN saddle search and single point, in our DFT code (168 atoms): 276 s on 8 vCPUs (AMD EPYC).", "single points in HSE06, DD-PBE0, HISS, with the search for lower states, in our DFT code, 2 runs (168 atoms): 40 to 78 s each on one H100.", "HSE06 saddle search and single point, in our DFT code (168 atoms): 32 s on one H100.", "r²SCAN relaxation and single point, in our DFT code (168 atoms): 673 s on 8 vCPUs (Intel Xeon).", "HSE06 relaxation and single point, in our DFT code (168 atoms): 24 s on one H100.", "the whole cell's rough r²SCAN force constants, by finite differences, in our DFT code, 2 runs (168 atoms): 221 to 227 s each on one H100."]}